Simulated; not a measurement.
{"material": "I-42m Cu₂ZnGeS₄(001) on R-3 BaSnF₆(10-10)", "family": "junctions of semiconductors and insulators", "design": {"substrate": "BaSnF6", "film": "Cu2ZnGeS4", "fit": 1}, "method": "One abrupt interface between two stoichiometric slabs in vacuum, at 0 K, with the film strained to the substrate. Indices are on the axes of each space group's standard setting. Each crystal was relaxed beforehand in r²SCAN+rVV10 in VASP. The learned potential PET-MAD ranked its faces and endings, and with D3 chose the arrangement, and but for magnetic metals and some other magnets set the film's thinning and inner displacements and each slab's far face, which DFT holds as they are. r²SCAN+rVV10 in our DFT code (PAW, 480 eV, dipole correction) relaxed up to 6 Å on each side of the interface, and the same atoms of each slab alone, for up to three pairs of endings. The values are those of the pair with the highest work of separation less the cost of its two cuts, which is the potential's less what the bare slabs gain in DFT. Band edges are those of the unstrained bulk crystals in HSE06, plus any spin–orbit shift from r²SCAN in VASP, lined up by the atoms' potentials in each slab's middle, and followed to the interface along any field there.", "check_against_measurements": {"summary": "The valence offsets were compared with published measurements on 103 pairs, whatever face was measured, and the conduction offsets on 40, many of them derived from measured gaps. They were 0.91 and 0.93 eV off (root mean square). Half of the valence offsets were within 0.38 eV, but 19 missed by over 1 eV, and the worst by 3.9 eV. Sorted afterwards, those with a face that is said to be made neutral by a partly filled plane, or with a warning of a field, did no better than predicting no change, and those with a gap of over 6 eV were about 1.2 eV off. The work and the dipole are unchecked. About a fifth of the library was added after this comparison: most of its magnets, ordered alloys and semimetals, every crystal of over 24 atoms, and those with Pr, Nd or a noble gas.", "properties": {"valence offset": {"bar": "missed, with a mean error in a change of 0.92 eV, against a bar of 0.35 and 1.76 for predicting no change", "least_change_taken_as_resolved": "0.95 eV"}, "conduction offset": {"bar": "missed, with a mean error in a change of 0.70 eV, against a bar of 0.35 and 1.42 for predicting no change", "least_change_taken_as_resolved": "0.95 eV"}}}, "warnings": ["Nothing tests how far the two crystals would react in time, or whether this interface could be grown. Other faces, endings or oxygen contents can give very different values."], "caution": "Some of these results are doubtful; see the notes after them.", "substrate": {"formula": "BaSnF6", "space_group": "R-3", "lattice_lengths_A": [7.32, 7.32, 7.318], "face": "(10-10)", "cells_in_the_ending": 1, "outer_planes_before_relaxing": "F, F at 0.4 Å, F at 1.1 Å, BaSn at 1.5 Å (the cut goes through a plane of F₂, and leaves it partly filled, with F)", "on_the_relaxed_bare_face": "each element's outermost atom lies at a depth of 0.0 Å for F, 1.4 Å for Sn and 1.6 Å for Ba", "hse06_gap_eV": 7.75, "r2scan_rvv10_gap_without_spin_orbit_coupling_eV": 6.27, "spin_orbit_coupling_included": true, "bare_ionisation_energy_eV": 11.16, "bare_electron_affinity_eV": 3.41}, "film": {"formula": "Cu2ZnGeS4", "space_group": "I-42m", "lattice_lengths_A": [5.262, 5.262, 10.58], "face": "(001)", "cells_in_the_ending": 1, "outer_planes_before_relaxing": "Cu, S₂ at 1.3 Å, ZnGe at 2.6 Å (the cut goes through a plane of Cu₂, and leaves it partly filled, with Cu)", "on_the_relaxed_bare_face": "each element's outermost atom lies at a depth of 0.0 Å for Cu, 0.3 Å for S, 1.7 Å for Zn and 1.7 Å for Ge", "note": "The lattice lengths are the unstrained crystal's, and the bare levels the strained film's.", "hse06_gap_eV": 1.66, "r2scan_rvv10_gap_without_spin_orbit_coupling_eV": 0.8, "spin_orbit_coupling_included": true, "bare_ionisation_energy_eV": 5.36, "bare_electron_affinity_eV": 3.7}, "fit": "2 cells of Cu₂ZnGeS₄(001) on 1 of BaSnF₆(10-10), with [1-10] along [0001], in 53.6 Å² and 152 atoms; the film is strained by −1.6% and −1.7% in the plane and +2.1% along its normal", "values": {"valence_offset_eV": 6.1, "conduction_offset_eV": 0.01, "work_of_separation_J_per_m2": 0.29, "shortest_distance_across_A": 2.3, "interface_dipole_eV": 0.3, "alignment": "between types I and II, as the two conduction edges are nearly level"}, "standard_errors": {}, "definitions": {"valence_offset_eV": "The film's valence edge less the substrate's.", "conduction_offset_eV": "The film's conduction edge less the substrate's.", "work_of_separation_J_per_m2": "The energy to part the interface into two relaxed slabs, with the film still strained.", "shortest_distance_across_A": "The shortest distance between an atom of the substrate and one of the film.", "interface_dipole_eV": "How far joining raises the film's levels against the substrate's, from where a common vacuum level puts them."}, "search": ["the learned potential PET-MAD, with D3's dispersion, relaxed 32 placings, and has a work of separation of 0.42 J/m² for this one", "BaSnF₆ ends, before relaxing and in one cell of its face, in F, F at 0.4 Å, F at 1.1 Å, BaSn at 1.5 Å (the cut goes through a plane of F₂, and leaves it partly filled, with F)", "Cu₂ZnGeS₄ ends, before relaxing and in one cell of its face, in Cu, S₂ at 1.3 Å, ZnGe at 2.6 Å (the cut goes through a plane of Cu₂, and leaves it partly filled, with Cu)"], "other_endings": [], "bonding": "shortest distance across 2.30 Å (Cu–F, the film's atom first); contacts within 1.17 times their covalent radii and 0.7 Å of both atoms' shortest: none", "structure": {"cell_A": [[7.318, 0.0, 0.0], [0.0, 7.32, 0.0], [0.0, 0.0, 60.48]], "symbols": "F F F Ba Sn F F F F F F Ba Sn F F F F F F Ba Sn F F F F F F Ba Sn F F F F F F Ba Sn F F F F F F Ba Sn F F F F F F Ba Sn F F F F F F Ba Sn F F F F F F Ba Sn F F F Cu S S Zn Ge S S Cu Cu S S Zn Ge S S Cu Cu S S Zn Ge S S Cu Cu S S Zn Ge S S Cu Cu S S Zn Ge S S Cu Cu S S Zn Ge S S Cu Cu S S Zn Ge S S Cu Cu S S Zn Ge S S Cu Cu S S Zn Ge S S Cu Cu S S Zn Ge S S Cu", "substrate_atoms": 72, "positions_from_the_learned_potential_A": [[4.75, 7.03, 6.86], [0.14, 1.07, 7.22], [0.07, 5.91, 7.94], [2.41, 7.28, 8.45], [6.12, 0.06, 8.24], [4.87, 1.55, 8.72], [7.18, 3.29, 9.04], [2.46, 4.73, 9.27], [4.92, 6.19, 9.34], [7.25, 0.45, 9.84], [2.41, 2.18, 9.92], [4.91, 3.66, 10.48], [1.2, 3.68, 10.4], [0.05, 5.21, 10.89], [2.44, 6.92, 11.11], [4.85, 1.09, 11.49], [0.04, 2.61, 11.61], [2.48, 4.05, 11.87], [4.88, 5.83, 12.19], [7.3, 0.03, 12.56], [3.65, 0.0, 12.62], [2.43, 1.5, 12.99], [4.87, 3.24, 13.23], [0.01, 4.75, 13.61], [2.43, 6.23, 13.71], [4.89, 0.42, 14.1], [0.01, 2.16, 14.33], [2.44, 3.66, 14.72], [6.1, 3.66, 14.72], [4.87, 5.16, 15.11], [7.31, 6.9, 15.34], [2.45, 1.09, 15.73], [4.87, 2.57, 15.83], [0.01, 4.08, 16.21], [2.45, 5.82, 16.45], [4.88, 0.0, 16.83], [1.22, 0.0, 16.83], [7.31, 1.5, 17.22], [2.43, 3.24, 17.45], [4.89, 4.75, 17.84], [7.31, 6.23, 17.94], [2.45, 0.42, 18.33], [4.89, 2.16, 18.56], [7.32, 3.66, 18.95], [3.66, 3.66, 18.95], [2.43, 5.16, 19.33], [4.87, 6.9, 19.56], [0.01, 1.09, 19.95], [2.43, 2.57, 20.05], [4.89, 4.08, 20.44], [0.01, 5.81, 20.72], [2.44, 7.31, 21.01], [6.1, 0.0, 21.04], [4.88, 1.49, 21.49], [7.29, 3.27, 21.84], [2.42, 4.72, 22.09], [4.9, 6.25, 22.2], [7.3, 0.42, 22.57], [2.41, 2.1, 22.82], [4.87, 3.68, 23.11], [1.27, 3.64, 23.29], [0.07, 5.14, 23.81], [2.48, 6.88, 23.83], [4.89, 1.15, 24.37], [0.04, 2.6, 24.46], [2.61, 4.02, 24.65], [4.91, 5.76, 24.96], [0.05, 0.07, 25.18], [3.67, 7.25, 25.36], [2.43, 1.37, 25.84], [2.34, 6.18, 26.42], [5.02, 0.24, 26.81], [5.57, 1.73, 53.62], [5.49, 3.79, 53.33], [2.0, 3.32, 53.33], [0.08, 3.56, 51.98], [3.74, 3.56, 51.94], [3.73, 5.34, 50.57], [3.76, 1.77, 50.56], [5.57, 5.39, 49.26], [5.58, 1.73, 49.23], [1.87, 3.56, 47.91], [5.63, 3.56, 47.9], [3.75, 3.56, 46.54], [0.09, 3.56, 46.54], [3.75, 1.67, 45.17], [3.74, 5.44, 45.16], [5.57, 1.73, 43.83], [5.58, 5.39, 43.83], [5.52, 3.56, 42.5], [1.97, 3.56, 42.5], [0.09, 3.56, 41.13], [3.75, 3.56, 41.13], [3.75, 5.33, 39.77], [3.74, 1.78, 39.76], [5.57, 5.39, 38.43], [5.58, 1.73, 38.43], [1.87, 3.56, 37.1], [5.63, 3.56, 37.1], [3.75, 3.56, 35.73], [0.09, 3.56, 35.73], [3.75, 1.67, 34.36], [3.74, 5.44, 34.36], [5.57, 1.71, 33.03], [5.58, 5.37, 33.0], [5.55, 3.52, 31.7], [1.93, 3.59, 31.71], [0.09, 3.54, 30.23], [3.74, 3.57, 30.37], [4.04, 5.3, 29.01], [3.43, 1.85, 29.01], [2.01, 5.46, 28.41], [1.91, 5.39, 53.62], [1.83, 0.13, 53.33], [5.66, 6.98, 53.33], [3.74, 7.22, 51.98], [0.08, 7.22, 51.94], [0.07, 1.68, 50.57], [0.1, 5.43, 50.56], [1.91, 1.73, 49.26], [1.92, 5.39, 49.23], [5.52, 7.22, 47.91], [1.97, 7.22, 47.9], [0.09, 7.22, 46.54], [3.75, 7.22, 46.54], [0.09, 5.33, 45.17], [0.09, 1.78, 45.16], [1.92, 5.39, 43.83], [1.92, 1.73, 43.83], [1.87, 7.22, 42.5], [5.63, 7.22, 42.5], [3.75, 7.22, 41.13], [0.09, 7.22, 41.13], [0.09, 1.67, 39.77], [0.09, 5.44, 39.76], [1.92, 1.73, 38.43], [1.92, 5.39, 38.43], [5.52, 7.22, 37.1], [1.97, 7.22, 37.1], [0.09, 7.22, 35.73], [3.75, 7.22, 35.73], [0.09, 5.33, 34.36], [0.09, 1.78, 34.36], [1.91, 5.4, 33.03], [1.92, 1.73, 33.0], [1.86, 7.21, 31.7], [5.64, 7.22, 31.7], [3.75, 7.23, 30.29], [0.09, 7.19, 30.3], [0.23, 1.62, 28.88], [7.26, 5.45, 28.89], [5.47, 1.55, 28.52]], "relaxed_positions_A": [[4.75, 7.03, 6.86], [0.14, 1.07, 7.22], [0.07, 5.91, 7.94], [2.41, 7.28, 8.45], [6.12, 0.06, 8.24], [4.87, 1.55, 8.72], [7.18, 3.29, 9.04], [2.46, 4.73, 9.27], [4.92, 6.19, 9.34], [7.25, 0.45, 9.84], [2.41, 2.18, 9.92], [4.91, 3.66, 10.48], [1.2, 3.68, 10.4], [0.05, 5.21, 10.89], [2.44, 6.92, 11.11], [4.85, 1.09, 11.49], [0.04, 2.61, 11.61], [2.48, 4.05, 11.87], [4.88, 5.83, 12.19], [7.3, 0.03, 12.56], [3.65, 0.0, 12.62], [2.43, 1.5, 12.99], [4.87, 3.24, 13.23], [0.01, 4.75, 13.61], [2.43, 6.23, 13.71], [4.89, 0.42, 14.1], [0.01, 2.16, 14.33], [2.44, 3.66, 14.72], [6.1, 3.66, 14.72], [4.87, 5.16, 15.11], [7.31, 6.9, 15.34], [2.45, 1.09, 15.73], [4.87, 2.57, 15.83], [0.01, 4.08, 16.21], [2.45, 5.82, 16.45], [4.88, 0.0, 16.83], [1.22, 0.0, 16.83], [7.31, 1.5, 17.22], [2.43, 3.24, 17.45], [4.89, 4.75, 17.84], [7.31, 6.23, 17.94], [2.45, 0.42, 18.33], [4.89, 2.16, 18.56], [7.32, 3.66, 18.95], [3.66, 3.66, 18.95], [2.43, 5.16, 19.33], [4.87, 6.9, 19.56], [0.01, 1.09, 19.95], [2.43, 2.57, 20.05], [4.89, 4.08, 20.44], [-0.0, 5.82, 20.68], [2.44, 7.3, 21.08], [6.1, 0.0, 21.05], [4.87, 1.5, 21.45], [7.29, 3.28, 21.81], [2.4, 4.71, 22.05], [4.89, 6.23, 22.16], [7.3, 0.4, 22.56], [2.41, 2.12, 22.77], [4.87, 3.66, 23.15], [1.26, 3.64, 23.27], [0.06, 5.14, 23.78], [2.49, 6.87, 23.75], [4.87, 1.14, 24.28], [0.02, 2.58, 24.41], [2.6, 4.03, 24.62], [4.89, 5.77, 24.87], [0.03, 0.06, 25.29], [3.65, 7.26, 25.31], [2.4, 1.4, 25.68], [2.31, 6.21, 26.33], [4.99, 0.24, 26.73], [5.57, 1.73, 53.59], [5.48, 3.8, 53.3], [2.0, 3.32, 53.3], [0.08, 3.56, 51.95], [3.74, 3.56, 51.9], [3.73, 5.35, 50.53], [3.76, 1.77, 50.53], [5.57, 5.39, 49.23], [5.57, 1.73, 49.19], [1.86, 3.56, 47.87], [5.63, 3.56, 47.87], [3.74, 3.56, 46.5], [0.09, 3.56, 46.5], [3.74, 1.68, 45.13], [3.74, 5.45, 45.13], [5.57, 1.73, 43.8], [5.57, 5.39, 43.8], [5.52, 3.56, 42.47], [1.97, 3.56, 42.47], [0.08, 3.56, 41.1], [3.74, 3.56, 41.1], [3.74, 5.34, 39.73], [3.74, 1.79, 39.73], [5.57, 5.39, 38.4], [5.57, 1.73, 38.4], [1.86, 3.56, 37.07], [5.63, 3.56, 37.07], [3.74, 3.56, 35.7], [0.09, 3.56, 35.7], [3.74, 1.68, 34.33], [3.74, 5.45, 34.33], [5.57, 1.72, 33.0], [5.57, 5.39, 32.98], [5.55, 3.54, 31.67], [1.92, 3.59, 31.67], [0.08, 3.56, 30.21], [3.73, 3.58, 30.34], [4.02, 5.31, 28.94], [3.45, 1.85, 28.94], [1.97, 5.41, 28.46], [1.91, 5.39, 53.59], [1.82, 0.14, 53.3], [5.66, 6.98, 53.3], [3.74, 7.22, 51.95], [0.08, 7.22, 51.9], [0.07, 1.69, 50.53], [0.1, 5.43, 50.53], [1.91, 1.73, 49.23], [1.91, 5.39, 49.19], [5.52, 7.22, 47.87], [1.97, 7.22, 47.87], [0.08, 7.22, 46.5], [3.74, 7.22, 46.5], [0.08, 5.34, 45.13], [0.08, 1.79, 45.13], [1.91, 5.39, 43.8], [1.91, 1.73, 43.8], [1.86, 7.22, 42.47], [5.63, 7.22, 42.47], [3.74, 7.22, 41.1], [0.09, 7.22, 41.1], [0.08, 1.68, 39.73], [0.08, 5.45, 39.73], [1.91, 1.73, 38.4], [1.91, 5.39, 38.4], [5.52, 7.22, 37.07], [1.97, 7.22, 37.07], [0.08, 7.22, 35.7], [3.74, 7.22, 35.7], [0.08, 5.34, 34.33], [0.08, 1.79, 34.33], [1.91, 5.41, 33.0], [1.91, 1.73, 32.98], [1.86, 7.21, 31.65], [5.63, 7.23, 31.65], [3.74, 7.23, 30.26], [0.09, 7.21, 30.26], [0.28, 1.64, 28.82], [7.22, 5.47, 28.83], [5.51, 1.69, 28.54]], "largest_force_eV_per_A": 0.049}, "notes_on_the_results": {"known_limit": "Our DFT code often warns that a k-mesh, which is shifted off Γ, lacks the crystal's symmetry. For 107 bulk crystals with that warning, the HSE06 gaps were within 0.1 eV of VASP's. Its effect on the slabs is untested. ", "warnings": ["BaSnF₆'s bare levels, and so the dipole, are those of its partly filled plane, and may be far from a real surface's. So may the line-up, where the crystals hardly bond.", "Cu₂ZnGeS₄'s bare levels, and so the dipole, are those of its partly filled plane, and may be far from a real surface's. So may the line-up, where the crystals hardly bond."]}, "run_times": ["structure search with the learned potential PET-MAD and D3 (152 atoms): 508 s on 16 vCPUs (AMD EPYC).", "r²SCAN+rVV10 potentials and edges of a bulk crystal in our DFT code, 2 runs (8 atoms): 6 to 7 s each on 16 vCPUs (AMD EPYC).", "HSE06 band edges of a bulk crystal in our DFT code, 2 runs (8 atoms): 8 to 18 s each on 16 vCPUs (AMD EPYC).", "r²SCAN+rVV10 relaxation of a slab in our DFT code, 3 runs (72 to 152 atoms): 47 to 332 s each on 16 vCPUs (AMD EPYC).", "r²SCAN+rVV10 single point of a slab in our DFT code, 3 runs (72 to 152 atoms): 62 to 301 s each on 16 vCPUs (AMD EPYC, Intel Xeon)."]}